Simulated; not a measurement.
{"property": "local vibrational modes of a defect", "host": "β-Ga₂O₃", "formula": "Ga2O3", "defect": "Li on a site of Ga paired with Si on a site of Ga", "symbol": "Li_Ga–Si_Ga", "charge": "0", "space_group_of_the_host": "C2/m", "series": ["Local modes of Si on a site of Ga paired with another defect, in β-Ga₂O₃", "Local modes of Li_Ga–Si_Ga in β-Ga₂O₃, by charge", "Local modes of Li_Ga–Si_Ga(0) across hosts"], "method": "Every value is calculated by DFT, and not measured, in the plane-wave PAW program VASP 6.6.1, and is in the meta-GGA r²SCAN unless it's under another method's name. The cell has 80 sites, on the lattice of r²SCAN in our DFT code, with one mean-value k-point, a cutoff of 500 eV and the PAW files Ga_d_GW, Li_sv_GW, O_GW_new and Si. Each run began with a rough one in PBEsol. The form and spin that it starts from were the lowest at this charge in HSE06, in a search of many sites, shapes and spins in our DFT code, on an earlier build, in which this charge is stable for some Fermi levels. That leaves out states whose carrier spreads into the host's bands. Such a search misses a lower form in about 4% of cases. r²SCAN relaxed that start, and moved the light atom (Si#1) by ±0.02 Å along three axes. The other force constants began as the perfect supercell's in r²SCAN, with guessed springs for new bonds. Those that a local mode needs were then calculated, by further moves along it, until at least 95% of it lay along calculated moves. That analysis is by our own code. To compare methods, the screened hybrid HSE06 and the GGAs PBEsol and RPBE were each set to relax the defect in that cell, and to move it there along the highest of those modes, up to three (only the highest of a degenerate set), allowing for a small change in their shape. All keep that one lattice. Each method's own would change its values. There is no dispersion term, spin–orbit coupling, temperature or zero-point expansion of the lattice.", "lab_check": "For modes of heavier atoms, r²SCAN passed a check against 45 measured lines in semiconductors, with none in an oxide. It found no mode for one. Its harmonic values of the rest were 2.0% off on average and 9% at worst, and its changes between defects in one host were 8% off, with the right sign in 269 of the 270 that were over 3%. HSE06 was about 2% off, and PBEsol and RPBE 3 to 4% too low. Over both H and heavier atoms, 45 isotope shifts were 4.6% off. Most of the measured lines were read in abstracts, reviews and tables, and no mode in a gap of the host's bands was among them.", "known_error": "In 95 defects in oxides, nitrides and other crystals with wide gaps, a cell of about twice this size changed local modes by 0.5% on average and 2.6% at most, but for one that relaxed otherwise. A 2×2×2 k-mesh changed those of about 120 defects by 0.2% on average and 3% at most. Harder PAW files at 950 eV changed 115 defects' modes by 0.5% on average and 7% at most. Moving every atom changed three defects' by at most 0.2%. A mode near a band's edge can count as local in one cell and not in another, and one can be missed if it's weakly localised, above all in a gap, or if it lies mostly on a displaced neighbour. Under 1,000 cm⁻¹ HSE06's values, which come from its forces, are now and then rough. ", "definitions": "A local mode here lies outside the perfect crystal's phonon bands (over 1% above their top, or in a gap and 2.5% clear of them), and has at least 30% of its kinetic energy on the light atoms and their neighbours. The defect's other atoms may have modes of their own, which are given apart, and only where they were calculated and lie over 2% above the bands. The point group is that of the atoms within about 3 Å of the defect, to 0.05 Å. Modes that it makes degenerate are given as one, at their mean, since the cell's shape and its k-points can split them, and can lower the point group too. Wavenumbers are harmonic unless they're called anharmonic, and are for each element's commonest isotope. Whether a mode shows in infrared absorption or Raman scattering isn't calculated. A light atom's force constants and own wavenumbers are with every other atom held, along its three principal axes, and aren't lines of a spectrum. Its quartiles are those of the wavenumbers among which its kinetic energy along that axis is shared once all atoms move. Inside the host's bands these are rough, since they rest mostly on the perfect crystal's force constants, and are no sharp lines. A small v is a vacancy.", "structure_in_r²SCAN": {"shape": "One Li lies on a 4-fold site of Ga, with 4 O at 1.88 to 1.95 Å. One Si lies on a 4-fold site of Ga, with 4 O at 1.60 to 1.67 Å. Those two atoms are 2.90 Å apart.", "point_group": "C1", "atoms_Å": {"Si#1": "0.000 0.000 0.000", "O#2": "0.920 1.283 0.275", "O#3": "-0.462 -0.033 -1.594", "O#4": "0.861 -1.408 0.241", "O#5": "-1.256 -0.041 1.104", "Li#6": "-0.106 2.899 0.040", "O#7": "0.957 4.497 0.382"}, "largest_force_left_eV/Å": 0.008}, "electrons_in_r²SCAN": {"net_spin_μB": 1, "moments_in_the_atoms'_spheres_μB": {"O#7": 0.58}, "least_gap_within_one_spin_at_the_k_point_eV": 0.35, "energies_of_other_net_spins_above_it_unrelaxed_eV": {"3 μB": 3.87}}, "top_of_the_host's_phonon_bands_in_r²SCAN": "809 cm⁻¹, from the force constants of a perfect cell of 170 sites. Those lack the long-range field of the longest longitudinal optical waves, which may lie higher, or in a gap. Without that field a gap among the optical bands can also close, and a mode in it then isn't listed.", "local_modes": [{"r²SCAN_wavenumber_cm⁻¹": 985, "degeneracy": 1, "lies": "22% above the host's phonon bands", "motion": "It mainly stretches O#2–Si#1.", "shares_of_its_kinetic_energy": {"O#2": 0.59, "Si#1": 0.38}, "moves_for_a_longest_of_1": {"Si#1": "-0.34 -0.48 -0.12", "O#2": "0.65 0.74 0.18", "O#3": "0.03 0.02 0.06", "O#4": "0.00 0.09 0.00"}, "changes_of_bonds_with_those_moves": {"Si#1–O#2": 1.6, "Si#1–O#3": -0.28, "Si#1–O#4": -0.29, "Si#1–O#5": -0.22}, "isotopes_in_r²SCAN": [{"change": "³⁰Si in place of ²⁸Si at Si#1", "wavenumber_cm⁻¹": 973, "shift_cm⁻¹": -12.3}, {"change": "¹⁸O in place of ¹⁶O at O#2", "wavenumber_cm⁻¹": 953, "shift_cm⁻¹": -31.9}], "by_method_cm⁻¹": {"r²SCAN": 985, "HSE06": 995, "PBEsol": 957, "RPBE": 966}, "methods'_range_as_%_of_their_mean": 3.9}, {"r²SCAN_wavenumber_cm⁻¹": 860, "degeneracy": 1, "lies": "6% above the host's phonon bands", "motion": "It mainly stretches O#3–Si#1.", "shares_of_its_kinetic_energy": {"O#3": 0.43, "Si#1": 0.32, "O#5": 0.07}, "moves_for_a_longest_of_1": {"Si#1": "-0.04 -0.05 0.65", "O#2": "0.08 0.08 0.00", "O#3": "-0.23 -0.04 -0.97", "O#5": "0.30 0.01 -0.27", "Li#6": "-0.02 -0.03 0.06"}, "changes_of_bonds_with_those_moves": {"Si#1–O#3": 1.61, "Si#1–O#4": -0.15, "Si#1–O#5": -0.85}, "isotopes_in_r²SCAN": [{"change": "³⁰Si in place of ²⁸Si at Si#1", "wavenumber_cm⁻¹": 851, "shift_cm⁻¹": -8.8}, {"change": "¹⁸O in place of ¹⁶O at O#3", "wavenumber_cm⁻¹": 845, "shift_cm⁻¹": -15.0}], "by_method_cm⁻¹": {"r²SCAN": 860, "HSE06": 870, "PBEsol": 834, "RPBE": 849}, "methods'_range_as_%_of_their_mean": 4.3}, {"r²SCAN_wavenumber_cm⁻¹": 843, "degeneracy": 1, "lies": "4% above the host's phonon bands, but so near them that the longest longitudinal optical waves, which the cell lacks, may reach it", "motion": "It mainly stretches O#4–Si#1.", "shares_of_its_kinetic_energy": {"O#4": 0.62, "Si#1": 0.25, "O#2": 0.03}, "moves_for_a_longest_of_1": {"Si#1": "-0.30 0.37 -0.05", "O#2": "0.16 0.13 0.04", "O#3": "0.00 -0.03 -0.08", "O#4": "0.39 -0.91 0.11", "Li#6": "0.01 -0.10 0.01"}, "changes_of_bonds_with_those_moves": {"Si#1–O#4": 1.46, "Si#1–O#5": -0.18}, "isotopes_in_r²SCAN": [{"change": "³⁰Si in place of ²⁸Si at Si#1", "wavenumber_cm⁻¹": 837, "shift_cm⁻¹": -6.6}, {"change": "¹⁸O in place of ¹⁶O at O#4", "no_value": "It then mixes with other modes, or no longer counts as local."}], "by_method_cm⁻¹": {"r²SCAN": 843, "HSE06": 852, "PBEsol": 818, "RPBE": 825}, "methods'_range_as_%_of_their_mean": 4.1}], "light_atoms_in_r²SCAN": [{"atom": "Si#1", "neighbours_Å": {"O#2": 1.602, "O#3": 1.659, "O#4": 1.668, "O#5": 1.673}, "principal_axes": [{"axis": "-0.51 -0.84 -0.20", "force_constant_eV/Å²": 50.1, "own_wavenumber_cm⁻¹": 698, "quartiles_cm⁻¹": [320, 580, 980]}, {"axis": "-0.12 -0.17 0.98", "force_constant_eV/Å²": 38.8, "own_wavenumber_cm⁻¹": 614, "quartiles_cm⁻¹": [350, 510, 860]}, {"axis": "-0.85 0.52 -0.01", "force_constant_eV/Å²": 35.8, "own_wavenumber_cm⁻¹": 590, "quartiles_cm⁻¹": [300, 470, 820]}]}], "bonds_by_method_Å": {"mean from Si#1 to O#2 and O#3": {"r²SCAN": 1.631, "HSE06": 1.629, "PBEsol": 1.641, "RPBE": 1.638}}, "host_crystal": {"primitive_cell_Å": ["0.0000 3.0398 0.0000", "-1.3888 0.0000 5.6410", "6.1283 -1.5199 0.0022"], "supercell_matrices": {"80 sites": [[-1, 1, -1], [2, 0, -1], [-3, -1, -1]]}}, "run_times": ["r²SCAN relaxation, force constants and local modes, in VASP, in the small cell (80 atoms): 12,285 s on 16 vCPUs (AMD EPYC).", "HSE06 relaxation and displacements, in VASP, in the small cell (80 atoms): 8,264 s on 32 vCPUs (Intel Xeon).", "PBEsol relaxation and displacements, in VASP, in the small cell (80 atoms): 2,001 s on 16 vCPUs (AMD EPYC).", "RPBE relaxation and displacements, in VASP, in the small cell (80 atoms): 2,192 s on 16 vCPUs (AMD EPYC).", "r²SCAN single point at another spin, in VASP, in the small cell (80 atoms): 358 s on 16 vCPUs (AMD EPYC)."]}